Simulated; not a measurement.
{"film": "amorphous Ga–Zn oxide (Ga:Zn = 1:1)", "defect": "one H in an oxygen vacancy", "series": "Single H atoms in oxygen vacancies in amorphous Ga–Zn oxide (Ga:Zn = 1:1), from site to site", "method": "Plane-wave PAW DFT in our DFT code, at the one k-point (¼, ¼, ¼) and at the film's own fixed lattice. r²SCAN found the structures, with the middle of a smooth cutoff at 330 eV in the searches and then at 540 eV. HSE06, DD-PBE0 and HISS are single points at those structures, at 510 eV. DD-PBE0 has 1/ε∞ = 0.306 of exact exchange, by the film's calculated ε∞, and HISS is a double range-separated hybrid. An even number of electrons was relaxed without spin, and then tested for a lower magnetic state in r²SCAN, but in the hybrids only at saddles with a narrow gap. \"HSE06, relaxed\" is no single point, but has each structure converged again in HSE06. At each charge DFT relaxed starting structures about the site, and for a full shell that stayed there a learned potential proposed more. The lowest form at the site was taken, which needn't be the lowest in the cell. Where hops were searched, it then settled, step by step, into any lower minimum that it reaches with its electrons kept, either over less than 0.2 eV or, if that minimum is no hop away, by a way no higher than its lowest hop. Values are for the settled form unless they say otherwise. Only forms with the H on metal were searched, and a hydroxyl beside trapped electrons may lie lower. Further electrons count as the defect's if a metal within 4.2 Å of the H has a good share of them, so their trap may be a new bond beside it. Some starts at −1 moved metals or an O by 1 to 3 Å to make room for one, and how fast such a form arises is unknown. The learned potential followed up only the first round of those starts, and only where that gave a new or lower form. A hop moves an O or H by over 1.5 Å to another site, or changes what an H is bonded to. It keeps any trapped electrons at every minimum and saddle on its way, and in r²SCAN has a barrier back of at least 0.15 eV. Its barrier is r²SCAN's highest saddle over the start, with no zero-point energy or correction for images. Where it has several, those within 0.1 eV of that one were tested too, and some lower ones, as where its prefactor is large. Its rate adds the waiting time over any of them that lengthens the wait by a quarter or more in some method. An untested one may still be the slowest. A rate is along that one way, and counts no time in any minimum but the start. A hop's end may fall further. A single hop may be undone, so these aren't the activation energies of diffusion. Climbing-image nudged elastic bands (NEBs) ran towards the likeliest neighbouring minima. A saddle was sought at each hump, and any that converged was relaxed down both sides, until saddles, or NEBs with no hump, joined the two ends, or a few rounds had run. The lowest hops found are given, with each sort of end in turn. Rates are from harmonic transition-state theory with quantum modes and no thermal expansion, times Skodje and Truhlar's tunnelling factor for a parabolic barrier. A prefactor is one saddle's rate divided by exp(−barrier/kT), so it includes the zero-point energy, which the barrier leaves out. Every method's rate has r²SCAN's prefactor, in which any other mode within 15 cm⁻¹ of zero counts as 15. The modes are the whole cell's, at the lower cutoff. Structures and charges are r²SCAN's. In, Ga and Zn count as bonded to O within 2.65, 2.35 and 2.5 Å, and to H within 2.45, 2.2 and 2.25. A bond to O is broken or made if it passes that by 0.15 Å on both sides. Coordinates are in Å from the O, the vacant site, the H or the middle of two H.", "film's_making": "The film is modelled by 8 cubic, periodic and stoichiometric cells of 162 atoms, with no surface and no hydrogen of their own. A learned potential cooled each from a melt, at 10 K/ps from 1,900 to 700 K, at no pressure. r²SCAN relaxed the cells to zero pressure, though a cube keeps a shear stress of about 1 GPa, and aged them: it put a vacancy (neutral, and +2) or a proton at each O, or a hydride beside each metal atom, relaxed, undid that and relaxed again, and kept any form that was over 0.04 eV lower with no O–O or metal–metal bond. A wider search can still find lower ones. A sputtered or ALD film isn't made so, and its structure may differ.", "known_errors": "At 34 sites r²SCAN's search was repeated with twice the effort and another seed. Of their 50 lowest barriers, 37 stayed within 0.05 eV. The rest moved by a median of 24%, and three several-fold, mostly as the defect began in another form. At the full cutoff and with opposite finite differences, 12 hops' r²SCAN prefactors moved by 0.08 of a decade (root mean square; 20%), but the harmonic approximation itself wasn't tested. Converged again in cells eight times as large, in r²SCAN at the lower cutoff, 61 barriers moved by 0.10 eV (root mean square; 12% of their mean), and most where the defect rearranges the film widely. Nine more had saddles whose filled level lay over r²SCAN's conduction edge or within 0.3 eV of it, and at least four of those ionised. Even with their electrons kept at the defect, the nine fell by 25% on average (17% in HSE06 at those structures), and two by over 75%. At the same structures, 31 r²SCAN barriers differed in VASP by 0.05 eV (root mean square; 6%). Against the RPA at the same structures, 36 barriers of defects with H were on average 12% lower in r²SCAN, and 7 to 8% in HSE06 and DD-PBE0, while HISS's scattered by 12%. For 24 of bare vacancies, the root mean square difference was 5% in HSE06 and DD-PBE0, 10% in r²SCAN and 14% in HISS.", "lab_check": "We found no measured barrier or rate that is known to be this defect's, so these values are unchecked. Models of films' anneals and transistors' drift that were built on like calculations have missed their tests against measurements.", "cell": {"atoms": "Ga36 Zn36 O90", "side_Å": 12.65, "film's_density_g/cm³": 5.17}, "site": "cell 8, site 138 (Ga2Zn), an O that was chosen at random, apart from its cell's others", "charges": [{"charge": "+1", "start": {"vacant_O_site_in_the_perfect_film": {"its_metals_(and_how_many_O_each_has)": "Ga at 1.87 Å (4 O), Ga at 1.88 Å (4 O), Zn at 1.95 Å (4 O)", "Bader_charge_e": -1.31, "electron's_potential_energy_over_the_mean_at_O_eV": -0.35}, "hydrogen_is": "H on metal", "hydrogen": [{"nearest_O_Å": 2.776, "its_metals": "Ga at 1.65 Å (3 O), Zn at 1.78 Å (3 O)", "Bader_charge_e": -0.44}]}, "search": "36 relaxations at neighbouring places, 32 NEBs and 40 saddles", "hops": [{"hop": "from H on metal to a hydroxyl", "saddles_on_the_way": 4, "H_moves_Å": [3.27], "film's_change": {"furthest_move": "Ga by 1.61 Å", "move_over_0.5_Å": "2 Ga, 2 O and 2 Zn", "bonds_broken": "3 Ga–O and 1 Zn–O", "bonds_made": "1 Ga–O and 3 Zn–O"}, "saddle": {"its_unstable_mode_moves_most": "H", "hydrogen": [{"nearest_O_Å": 1.384, "next_O_Å": 2.72, "between_those_O_Å": 3.32, "nearest_O's_metals": "Ga at 1.87 Å (4 O), Ga at 1.93 Å (4 O)", "its_metals": "Ga at 1.83 Å (3 O), Ga at 2.20 Å (4 O)", "Bader_charge_e": 0.04}], "atoms_within_3.5_Å_of_the_moving_H_xyz": "H 0.00 0.00 0.00; O 1.30 0.11 -0.45; Ga -1.14 -0.82 1.17; Ga 1.51 1.22 1.04; Zn -1.49 2.05 0.43; O 0.19 -1.88 1.96; Ga 1.89 -1.23 -1.71; O 0.68 -2.55 -1.12; O 0.10 2.25 1.83; O -2.01 -2.14 0.06; Ga -1.10 -2.44 -1.55; Zn 1.30 -2.81 0.71; O -1.69 -1.02 -2.53; O -2.99 1.25 -0.57; O 2.24 0.35 2.43", "imaginary_wavenumber_cm⁻¹": 1262}, "end": {"hydrogen_is": "a hydroxyl", "hydrogen": [{"nearest_O_Å": 0.976, "next_O_Å": 2.03, "between_those_O_Å": 2.96, "nearest_O's_metals": "Ga at 1.94 Å (4 O), Ga at 2.03 Å (4 O)", "Bader_charge_e": 0.6}]}, "end_over_the_start_eV": {"r²SCAN": -0.07, "HSE06": -0.09, "DD-PBE0": 0.0, "HISS": 0.2, "HSE06, relaxed": -0.09}, "barrier_eV": {"r²SCAN": 1.44, "HSE06": 1.53, "DD-PBE0": 1.62, "HISS": 1.87, "HSE06, relaxed": 1.52}, "barrier's_range_across_methods": {"eV": 0.43, "percent_of_their_mean": 27}, "zero-point_change_eV": -0.11, "rates": {"100 °C": {"prefactor_THz": 7100.0, "log10_of_the_rate_per_second": {"r²SCAN": -3.6, "HSE06": -4.7, "DD-PBE0": -6.1, "HISS": -9.4, "HSE06, relaxed": -4.7}, "range_in_decades": 5.8, "H's_rate_over_D's": 3.9}, "250 °C": {"prefactor_THz": 2000.0, "log10_of_the_rate_per_second": {"r²SCAN": 1.5, "HSE06": 0.6, "DD-PBE0": -0.3, "HISS": -2.7, "HSE06, relaxed": 0.6}, "range_in_decades": 4.2, "H's_rate_over_D's": 2.2}, "400 °C": {"prefactor_THz": 1200.0, "log10_of_the_rate_per_second": {"r²SCAN": 4.3, "HSE06": 3.7, "DD-PBE0": 2.9, "HISS": 1.1, "HSE06, relaxed": 3.7}, "range_in_decades": 3.2, "H's_rate_over_D's": 1.8}}, "notes": ["Its prefactor is unusually large, as the modes are much softer at the saddle. The harmonic rate may be too high, or another of its saddles may limit it."]}, {"hop": "from H on metal to a hydroxyl", "saddles_on_the_way": 2, "H_moves_Å": [2.07], "film's_change": {"furthest_move": "Zn by 1.23 Å", "move_over_0.5_Å": "4 Zn, 3 Ga and 8 O", "bonds_broken": "3 Ga–O and 3 Zn–O", "bonds_made": "2 Ga–O and 5 Zn–O"}, "saddle": {"its_unstable_mode_moves_most": "H", "hydrogen": [{"nearest_O_Å": 1.247, "next_O_Å": 2.77, "between_those_O_Å": 3.53, "nearest_O's_metals": "Ga at 1.85 Å (4 O), Ga at 1.89 Å (4 O), Zn at 2.36 Å (4 O)", "Bader_charge_e": 0.11}], "atoms_within_3.5_Å_of_the_moving_H_xyz": "H 0.00 0.00 0.00; O -0.80 0.54 -0.79; Zn 0.93 1.51 0.50; Ga 0.88 -1.30 0.97; Ga -0.97 -0.87 -1.97; Ga -2.39 1.38 -0.20; O 0.22 -2.76 -0.05; O -0.16 1.83 2.17; O -0.25 -1.40 2.62; Zn -1.28 0.32 2.76; O -2.69 0.53 1.41; O 0.51 -1.69 -2.67; O 2.49 1.49 1.79; O 1.35 3.21 -0.32", "imaginary_wavenumber_cm⁻¹": 1074}, "end": {"hydrogen_is": "a hydroxyl", "hydrogen": [{"nearest_O_Å": 1.002, "next_O_Å": 2.85, "between_those_O_Å": 3.43, "nearest_O's_metals": "Ga at 1.85 Å (4 O), Ga at 1.91 Å (4 O)", "Bader_charge_e": 0.48}]}, "end_over_the_start_eV": {"r²SCAN": 1.29, "HSE06": 1.28, "DD-PBE0": 1.33, "HISS": 1.49, "HSE06, relaxed": 1.28}, "barrier_eV": {"r²SCAN": 1.52, "HSE06": 1.56, "DD-PBE0": 1.62, "HISS": 1.81, "HSE06, relaxed": 1.56}, "barrier's_range_across_methods": {"eV": 0.29, "percent_of_their_mean": 18}, "zero-point_change_eV": -0.09, "rates": {"100 °C": {"prefactor_THz": 390.0, "log10_of_the_rate_per_second": {"r²SCAN": -5.9, "HSE06": -6.4, "DD-PBE0": -7.3, "HISS": -9.8, "HSE06, relaxed": -6.5}, "range_in_decades": 3.9, "H's_rate_over_D's": 2.6}, "250 °C": {"prefactor_THz": 180.0, "log10_of_the_rate_per_second": {"r²SCAN": -0.4, "HSE06": -0.7, "DD-PBE0": -1.4, "HISS": -3.2, "HSE06, relaxed": -0.8}, "range_in_decades": 2.7, "H's_rate_over_D's": 1.9}, "400 °C": {"prefactor_THz": 120.0, "log10_of_the_rate_per_second": {"r²SCAN": 2.7, "HSE06": 2.5, "DD-PBE0": 2.0, "HISS": 0.6, "HSE06, relaxed": 2.4}, "range_in_decades": 2.1, "H's_rate_over_D's": 1.7}}}, {"hop": "H moves among the metals", "saddles_on_the_way": 3, "H_moves_Å": [3.97], "film's_change": {"furthest_move": "O by 0.98 Å", "move_over_0.5_Å": "3 O, 1 Ga and 2 Zn", "bonds_broken": "2 Zn–O", "bonds_made": "1 Ga–O and 2 Zn–O"}, "saddle": {"its_unstable_mode_moves_most": "Ga", "hydrogen": [{"nearest_O_Å": 2.391, "its_metals": "Ga at 1.68 Å (4 O)", "Bader_charge_e": -0.46}], "atoms_within_3.5_Å_of_the_moving_H_xyz": "H 0.00 0.00 0.00; Ga 0.99 -1.34 -0.24; O 2.24 -0.12 0.83; Ga 1.25 0.94 1.89; O -0.23 -2.44 0.79; O 0.69 -1.87 -2.04; O -0.18 2.76 -1.07; O -2.71 -1.17 -0.91; Ga -1.94 -2.45 0.14; Ga -0.36 -1.04 -3.25; O -1.04 0.66 -3.22; O 1.05 2.77 1.80; Zn 1.48 3.15 -0.13", "imaginary_wavenumber_cm⁻¹": 221}, "end": {"hydrogen_is": "H on metal", "hydrogen": [{"nearest_O_Å": 2.53, "its_metals": "Ga at 1.57 Å (4 O)", "Bader_charge_e": -0.41}]}, "end_over_the_start_eV": {"r²SCAN": 2.37, "HSE06": 2.53, "DD-PBE0": 2.59, "HISS": 2.77, "HSE06, relaxed": 2.53}, "barrier_eV": {"r²SCAN": 2.89, "HSE06": 3.05, "DD-PBE0": 3.13, "HISS": 3.34, "HSE06, relaxed": 3.06}, "barrier's_range_across_methods": {"eV": 0.45, "percent_of_their_mean": 15}, "zero-point_change_eV": -0.08, "rates": {"100 °C": {"prefactor_THz": 750.0, "log10_of_the_rate_per_second": {"r²SCAN": -24.2, "HSE06": -26.4, "DD-PBE0": -27.4, "HISS": -30.3, "HSE06, relaxed": -26.4}, "range_in_decades": 6.1, "H's_rate_over_D's": 1.4}, "250 °C": {"prefactor_THz": 540.0, "log10_of_the_rate_per_second": {"r²SCAN": -13.1, "HSE06": -14.7, "DD-PBE0": -15.4, "HISS": -17.5, "HSE06, relaxed": -14.7}, "range_in_decades": 4.4, "H's_rate_over_D's": 1.2}, "400 °C": {"prefactor_THz": 460.0, "log10_of_the_rate_per_second": {"r²SCAN": -7.0, "HSE06": -8.2, "DD-PBE0": -8.8, "HISS": -10.4, "HSE06, relaxed": -8.2}, "range_in_decades": 3.4, "H's_rate_over_D's": 1.2}}}]}], "note_on_the_runs": "A run of rough relaxations has up to four, with the time of all and the steps of the longest.", "run_times": ["rough r²SCAN relaxations of a search, in our DFT code, 9 runs (162 atoms): 413 to 954 s each on 4 vCPUs (AMD EPYC, Intel Xeon).", "rough r²SCAN bands, with their saddles and descents, in our DFT code, 17 runs (162 atoms): 105 to 4,759 s each on 8 vCPUs (AMD EPYC, Intel Xeon).", "rough r²SCAN bands, with their saddles and descents, in our DFT code, 15 runs (162 atoms): 209 to 3,656 s each on 4 vCPUs (AMD EPYC, Intel Xeon).", "r²SCAN saddle search and single point, in our DFT code, 3 runs (162 atoms): 277 to 698 s each on 8 vCPUs (Intel Xeon).", "single points in HSE06, DD-PBE0, HISS, with the search for lower states, in our DFT code, 6 runs (162 atoms): 38 to 50 s each on one H100.", "HSE06 saddle search and single point, in our DFT code, 3 runs (162 atoms): 24 to 32 s each on one H100.", "r²SCAN relaxation and single point, in our DFT code, 3 runs (162 atoms): 203 to 479 s each on 8 vCPUs (AMD EPYC, Intel Xeon).", "HSE06 relaxation and single point, in our DFT code, 3 runs (162 atoms): 22 to 35 s each on one H100.", "the whole cell's rough r²SCAN force constants, by finite differences, in our DFT code, 4 runs (162 atoms): 159 to 163 s each on one H100."]}